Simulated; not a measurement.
{"material": "I4/mmm NbPd₃(112) on P2₁/m HfS₃(001)", "family": "metals on semiconductors and insulators", "design": {"substrate": "HfS3", "film": "NbPd3", "fit": 1}, "method": "One abrupt interface between two stoichiometric slabs in vacuum, at 0 K, with the film strained to the substrate. Indices are on the axes of each space group's standard setting. Each crystal was relaxed beforehand in r²SCAN+rVV10 in VASP. The learned potential PET-MAD ranked its faces and endings, and with D3 chose the arrangement, and but for magnetic metals and some other magnets set the film's thinning and inner displacements and each slab's far face, which DFT holds as they are. r²SCAN+rVV10 in our DFT code (PAW, 480 eV, dipole correction) relaxed up to 6 Å on each side of the interface, and the same atoms of each slab alone, for up to three pairs of endings. The values are those of the pair with the highest work of separation less the cost of its two cuts, which is the potential's less what the bare slabs gain in DFT. Band edges are those of the unstrained bulk crystals in HSE06, plus any spin–orbit shift from r²SCAN in VASP, lined up by the atoms' potentials in each slab's middle, and followed to the interface along any field there.", "check_against_measurements": {"summary": "The barriers were compared with published measurements on 249 pairs, whatever face was measured and with a pair's two barriers related by its measured gap, and were 0.45 eV off for electrons and 0.53 for holes (root mean square), with the largest misses on wide gaps. Their differences between two substrates under one metal beat predicting none, though for electrons only narrowly without the gaps of over 5 eV, but those between two metals on one substrate didn't: they were 0.44 eV off against 0.38, though 70% of those measured at 0.2 eV or more had the right sign. The works were compared with those of 62 pairs, mostly from liquid drops on ceramics or glass and then raised by 28% (the median by which the solid metals' calculated surface energies exceed their liquids' measured surface tensions), and were 0.76 J/m² too high on average, most of all on nitrides, SiC and diamond, and their differences were worse than predicting none (1.04 against 0.54 J/m²). The dipole is unchecked. Where two metals' barriers were calculated to differ by 0.65 eV or more, the measured difference was typically a third of that, so a ranking of metals is the calculation's, and may not hold in real contacts. The 25 electron barriers that were calculated at 0.6 eV or less, with 1.5 eV or more for holes, were 0.5 eV too low on average. About a fifth of the library was added after this comparison: most of its magnets, ordered alloys and semimetals, every crystal of over 24 atoms, and those with Pr, Nd or a noble gas. Eleven electron barriers with those metals, seven of them Cr's, were then 0.77 eV off, or 0.43 without Cr on BN, which was 2.2 eV too low. Three more were stopped unfinished.", "properties": {"electron barrier": {"bar": "missed, with an error in a change of substrate of 0.63 eV, against a bar of 0.40 and 1.31 for predicting no change", "least_change_taken_as_resolved": "0.65 eV"}, "hole barrier": {"bar": "missed, with an error in a change of substrate of 0.80 eV, against a bar of 0.40 and 1.71 for predicting no change", "least_change_taken_as_resolved": "0.8 eV"}}, "failed": {"a barrier's change between two metals on one substrate": "an error of 0.44 eV, against a bar of 0.40 and 0.38 for predicting no change", "work of separation": "an error in a change of 1.04 J/m², against a bar of 0.45 and 0.54 for predicting no change"}}, "known_limit": "Against measurements of liquid metals on crystals with a gap, this method's works of separation did worse than predicting no change. They are those of ideal, clean faces, and can be many times the measured ones, above all on diamond, SiC and nitrides.", "warnings": ["Nothing tests how far the two crystals would react in time, or whether this interface could be grown. Other faces, endings or oxygen contents can give very different values."], "substrate": {"formula": "HfS3", "space_group": "P2_1/m", "lattice_lengths_A": [5.096, 3.591, 8.996], "face": "(001)", "cells_in_the_ending": 1, "outer_planes_before_relaxing": "S₂, Hf at 1.6 Å, S at 2.5 Å", "on_the_relaxed_bare_face": "each element's outermost atom lies at a depth of 0.0 Å for S and 1.6 Å for Hf", "hse06_gap_eV": 1.94, "r2scan_rvv10_gap_without_spin_orbit_coupling_eV": 1.41, "spin_orbit_coupling_included": true, "bare_ionisation_energy_eV": 6.54, "bare_electron_affinity_eV": 4.6}, "film": {"formula": "NbPd3", "space_group": "I4/mmm", "lattice_lengths_A": [3.896, 3.896, 7.995], "face": "(112)", "cells_in_the_ending": 1, "outer_planes_before_relaxing": "NbPd₃, NbPd₃ at 2.3 Å", "on_the_relaxed_bare_face": "each element's outermost atom lies at a depth of 0.0 Å for Pd and 0.3 Å for Nb", "note": "The lattice lengths are the unstrained crystal's, and the bare levels the strained film's.", "bare_work_function_eV": 4.91}, "fit": "2 cells of NbPd₃(112) on 3 of HfS₃(001), with [11-1] along [100], in 54.9 Å² and 120 atoms; the film is strained by +5.0% and −2.2% in the plane and −0.8% along its normal", "values": {"electron_barrier_eV": 0.31, "hole_barrier_eV": 1.62, "work_of_separation_J_per_m2": 1.57, "shortest_distance_across_A": 2.48, "interface_dipole_eV": -0.01}, "standard_errors": {}, "definitions": {"electron_barrier_eV": "The substrate's conduction edge less the Fermi level.", "hole_barrier_eV": "The Fermi level less the substrate's valence edge.", "work_of_separation_J_per_m2": "The energy to part the interface into two relaxed slabs, with the film still strained.", "shortest_distance_across_A": "The shortest distance between an atom of the substrate and one of the film.", "interface_dipole_eV": "How far joining raises the film's levels against the substrate's, from where a common vacuum level puts them."}, "search": ["the learned potential PET-MAD, with D3's dispersion, relaxed 32 placings, and has a work of separation of 1.78 J/m² for this one", "HfS₃ ends, before relaxing and in one cell of its face, in S₂, Hf at 1.6 Å, S at 2.5 Å", "NbPd₃ ends, before relaxing and in one cell of its face, in NbPd₃, NbPd₃ at 2.3 Å"], "other_endings": [], "bonding": "shortest distance across 2.48 Å (Nb–S, the film's atom first); contacts within 1.17 times their covalent radii and 0.7 Å of both atoms' shortest: Nb–S 10.9 per nm² at 2.48–2.68 Å, Pd–S 14.6 per nm² at 2.53–2.77 Å, Nb–Hf 1.8 per nm² at 3.13 Å", "structure": {"cell_A": [[0.0, 5.096, 0.0], [-10.773, 0.0, 0.0], [0.0, 0.0, 50.4]], "symbols": "S S Hf S S Hf S S S S Hf S S Hf S S S S Hf S S Hf S S S S Hf S S Hf S S S S Hf S S Hf S S S S Hf S S Hf S S S S Hf S S Hf S S S S Hf S S Hf S S S S Hf S S Hf S S Nb Pd Pd Pd Nb Pd Pd Pd Nb Pd Pd Pd Nb Pd Pd Pd Nb Pd Pd Pd Nb Pd Pd Pd Nb Pd Pd Pd Nb Pd Pd Pd Nb Pd Pd Pd Nb Pd Pd Pd Nb Pd Pd Pd Nb Pd Pd Pd", "substrate_atoms": 72, "positions_from_the_learned_potential_A": [[-6.28, 4.94, 6.72], [-6.29, 1.92, 6.73], [-4.49, 0.88, 8.28], [-4.49, 3.43, 9.18], [-6.29, 0.87, 10.12], [-6.28, 3.42, 11.02], [-4.49, 2.38, 12.57], [-4.49, 4.45, 12.58], [-6.28, 1.02, 15.62], [-6.28, 3.1, 15.64], [-4.49, 2.05, 17.18], [-4.49, 4.6, 18.09], [-6.28, 2.05, 19.04], [-6.28, 4.6, 19.94], [-4.49, 3.56, 21.48], [-4.49, 0.54, 21.5], [-6.28, 2.2, 24.54], [-6.28, 4.28, 24.56], [-4.49, 3.23, 26.1], [-4.54, 0.68, 27.02], [-6.26, 3.23, 27.98], [-6.24, 0.69, 28.95], [-4.35, 4.51, 30.33], [-4.34, 1.95, 30.32], [-2.69, 4.94, 6.72], [-2.7, 1.92, 6.73], [-0.9, 0.88, 8.28], [-0.9, 3.43, 9.18], [-2.69, 0.87, 10.12], [-2.69, 3.42, 11.02], [-0.9, 2.38, 12.57], [-0.9, 4.45, 12.58], [-2.69, 1.02, 15.62], [-2.69, 3.1, 15.64], [-0.9, 2.05, 17.18], [-0.9, 4.6, 18.09], [-2.69, 2.05, 19.04], [-2.69, 4.6, 19.94], [-0.9, 3.56, 21.48], [-0.9, 0.54, 21.5], [-2.69, 2.2, 24.54], [-2.69, 4.28, 24.56], [-0.9, 3.23, 26.1], [-0.84, 0.68, 27.02], [-2.69, 3.23, 27.89], [-2.69, 0.69, 28.78], [-1.03, 4.51, 30.33], [-1.04, 1.96, 30.32], [-9.87, 4.94, 6.72], [-9.88, 1.92, 6.73], [-8.08, 0.88, 8.28], [-8.08, 3.43, 9.18], [-9.88, 0.87, 10.12], [-9.87, 3.42, 11.02], [-8.08, 2.38, 12.57], [-8.08, 4.45, 12.58], [-9.87, 1.02, 15.62], [-9.87, 3.1, 15.64], [-8.08, 2.05, 17.18], [-8.08, 4.6, 18.09], [-9.87, 2.05, 19.04], [-9.87, 4.6, 19.94], [-8.08, 3.56, 21.48], [-8.08, 0.54, 21.5], [-9.87, 2.2, 24.54], [-9.87, 4.28, 24.56], [-8.08, 3.23, 26.1], [-8.08, 0.69, 27.11], [-9.89, 3.23, 27.98], [-9.91, 0.69, 28.95], [-8.08, 4.48, 30.3], [-8.08, 1.96, 30.39], [-10.77, 2.83, 43.45], [-8.07, 2.8, 43.68], [-1.35, 0.19, 43.6], [-9.41, 0.19, 43.6], [-2.68, 4.37, 41.47], [-10.77, 4.42, 41.37], [-9.42, 1.85, 41.38], [-1.34, 1.84, 41.38], [-10.77, 0.9, 39.14], [-2.69, 0.9, 39.14], [-1.34, 3.44, 39.14], [-9.41, 3.44, 39.14], [-2.69, 2.51, 36.85], [-0.01, 2.47, 36.91], [-9.43, 5.02, 36.93], [-1.34, 5.04, 36.91], [-10.77, 4.09, 34.69], [-2.69, 4.09, 34.64], [-1.35, 1.51, 34.64], [-9.42, 1.49, 34.71], [-2.69, 0.68, 31.87], [-10.73, 0.53, 32.45], [-9.42, 3.14, 32.57], [-1.33, 3.18, 32.5], [-5.38, 2.83, 43.45], [-2.69, 2.8, 43.68], [-6.73, 0.19, 43.6], [-4.02, 0.19, 43.6], [-8.07, 4.37, 41.47], [-5.38, 4.42, 41.37], [-4.04, 1.85, 41.38], [-6.72, 1.84, 41.38], [-5.38, 0.9, 39.14], [-8.07, 0.9, 39.14], [-6.73, 3.44, 39.14], [-4.03, 3.44, 39.14], [-8.07, 2.46, 36.93], [-5.37, 2.47, 36.91], [-4.03, 5.03, 36.91], [-6.72, 5.02, 36.94], [-5.37, 4.09, 34.7], [-8.07, 4.04, 34.74], [-6.73, 1.48, 34.71], [-4.02, 1.51, 34.65], [-8.07, 0.59, 32.45], [-5.42, 0.52, 32.46], [-4.03, 3.18, 32.5], [-6.72, 3.14, 32.58]], "relaxed_positions_A": [[-6.28, 4.94, 6.72], [-6.29, 1.92, 6.73], [-4.49, 0.88, 8.28], [-4.49, 3.43, 9.18], [-6.29, 0.87, 10.12], [-6.28, 3.42, 11.02], [-4.49, 2.38, 12.57], [-4.49, 4.45, 12.58], [-6.28, 1.02, 15.62], [-6.28, 3.1, 15.64], [-4.49, 2.05, 17.18], [-4.49, 4.6, 18.09], [-6.28, 2.05, 19.04], [-6.28, 4.6, 19.94], [-4.49, 3.56, 21.48], [-4.49, 0.54, 21.5], [-6.28, 2.2, 24.54], [-6.28, 4.28, 24.56], [-4.49, 3.23, 26.1], [-4.52, 0.68, 27.01], [-6.27, 3.23, 27.97], [-6.22, 0.69, 28.93], [-4.42, 4.51, 30.39], [-4.39, 1.95, 30.32], [-2.69, 4.94, 6.72], [-2.7, 1.92, 6.73], [-0.9, 0.88, 8.28], [-0.9, 3.43, 9.18], [-2.69, 0.87, 10.12], [-2.69, 3.42, 11.02], [-0.9, 2.38, 12.57], [-0.9, 4.45, 12.58], [-2.69, 1.02, 15.62], [-2.69, 3.1, 15.64], [-0.9, 2.05, 17.18], [-0.9, 4.6, 18.09], [-2.69, 2.05, 19.04], [-2.69, 4.6, 19.94], [-0.9, 3.56, 21.48], [-0.9, 0.54, 21.5], [-2.69, 2.2, 24.54], [-2.69, 4.28, 24.56], [-0.9, 3.23, 26.1], [-0.87, 0.68, 27.01], [-2.69, 3.23, 27.92], [-2.69, 0.66, 28.85], [-0.97, 4.51, 30.39], [-1.0, 1.95, 30.32], [-9.87, 4.94, 6.72], [-9.88, 1.92, 6.73], [-8.08, 0.88, 8.28], [-8.08, 3.43, 9.18], [-9.88, 0.87, 10.12], [-9.87, 3.42, 11.02], [-8.08, 2.38, 12.57], [-8.08, 4.45, 12.58], [-9.87, 1.02, 15.62], [-9.87, 3.1, 15.64], [-8.08, 2.05, 17.18], [-8.08, 4.6, 18.09], [-9.87, 2.05, 19.04], [-9.87, 4.6, 19.94], [-8.08, 3.56, 21.48], [-8.08, 0.54, 21.5], [-9.87, 2.2, 24.54], [-9.87, 4.28, 24.56], [-8.08, 3.23, 26.1], [-8.08, 0.69, 27.08], [-9.89, 3.23, 27.97], [-9.94, 0.69, 28.93], [-8.08, 4.51, 30.31], [-8.08, 1.95, 30.37], [-10.77, 2.81, 43.47], [-8.08, 2.78, 43.71], [-1.35, 0.17, 43.63], [-9.41, 0.17, 43.62], [-2.69, 4.35, 41.49], [-10.77, 4.4, 41.39], [-9.43, 1.82, 41.4], [-1.34, 1.82, 41.4], [-10.77, 0.87, 39.16], [-2.69, 0.88, 39.17], [-1.35, 3.42, 39.17], [-9.42, 3.42, 39.17], [-2.69, 2.5, 36.88], [-0.0, 2.47, 36.93], [-9.43, 5.02, 36.95], [-1.35, 5.03, 36.92], [-10.78, 4.12, 34.71], [-2.69, 4.11, 34.66], [-1.35, 1.54, 34.66], [-9.42, 1.47, 34.71], [-2.69, 0.71, 31.98], [-10.73, 0.52, 32.46], [-9.43, 3.14, 32.59], [-1.34, 3.17, 32.52], [-5.38, 2.81, 43.47], [-2.69, 2.78, 43.71], [-6.74, 0.17, 43.63], [-4.03, 0.17, 43.62], [-8.07, 4.35, 41.49], [-5.39, 4.4, 41.39], [-4.04, 1.82, 41.4], [-6.72, 1.82, 41.4], [-5.38, 0.87, 39.16], [-8.08, 0.88, 39.17], [-6.73, 3.42, 39.17], [-4.03, 3.42, 39.17], [-8.08, 2.46, 36.96], [-5.38, 2.47, 36.93], [-4.03, 5.03, 36.92], [-6.72, 5.02, 36.95], [-5.37, 4.12, 34.71], [-8.08, 4.02, 34.76], [-6.73, 1.47, 34.71], [-4.03, 1.54, 34.66], [-8.08, 0.62, 32.47], [-5.43, 0.52, 32.46], [-4.04, 3.17, 32.51], [-6.72, 3.14, 32.59]], "largest_force_eV_per_A": 0.047}, "run_times": ["structure search with the learned potential PET-MAD and D3 (120 atoms): 116 s on 16 vCPUs (Intel Xeon).", "r²SCAN+rVV10 potentials and edges of a bulk crystal in our DFT code (8 atoms): 7 s on 16 vCPUs (Intel Xeon).", "HSE06 band edges of a bulk crystal in our DFT code (8 atoms): 13 s on 16 vCPUs (Intel Xeon).", "r²SCAN+rVV10 relaxation of a slab in our DFT code, 3 runs (48 to 120 atoms): 60 to 1,215 s each on 16 vCPUs (Intel Xeon).", "r²SCAN+rVV10 single point of a slab in our DFT code, 3 runs (48 to 120 atoms): 95 to 652 s each on 16 vCPUs (Intel Xeon)."]}